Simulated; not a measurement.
{"material": "Imma Zn₂SnO₄(101) [spinel (111)] on P-3m1 Hf₂N₂S(0001)", "family": "junctions of semiconductors and insulators", "design": {"substrate": "Hf2N2S", "film": "Zn2SnO4", "fit": 1}, "method": "One abrupt interface between two stoichiometric slabs in vacuum, at 0 K, with the film strained to the substrate. Indices are on the axes of each space group's standard setting. Each crystal was relaxed beforehand in r²SCAN+rVV10 in VASP. The learned potential PET-MAD ranked its faces and endings, and with D3 chose the arrangement, and but for magnetic metals and some other magnets set the film's thinning and inner displacements and each slab's far face, which DFT holds as they are. r²SCAN+rVV10 in our DFT code (PAW, 480 eV, dipole correction) relaxed up to 6 Å on each side of the interface, and the same atoms of each slab alone, for up to three pairs of endings. The values are those of the pair with the highest work of separation less the cost of its two cuts, which is the potential's less what the bare slabs gain in DFT. That pair's bare film is then compared, by its shape, with a table, made once beforehand, of the substrates that this library's calculations relaxed for the same cut of its face. Here the most like of them lies clearly above the lowest in a cell that tiles this one, of those with no more paired anions. So the film is also started from that lowest slab, strained to fit, and relaxed and run in the same way as the search's. It ends 0.15 J/m² lower, so the work of separation, the film's bare levels and the dipole are that film's. The field that carries the film's band edges to the interface in the joined cell is still fitted with the search's own film. Band edges are those of the unstrained bulk crystals in HSE06, plus any spin–orbit shift, lined up by the atoms' potentials in each slab's middle, and followed to the interface along any field there. The spin–orbit shifts of Hf₂N₂S and Zn₂SnO₄ are from r²SCAN in VASP.", "check_against_measurements": {"summary": "The valence offsets were compared with published measurements on 103 pairs, whatever face was measured, and the conduction offsets on 40, many of them derived from measured gaps. They were 0.91 and 0.93 eV off (root mean square). Half of the valence offsets were within 0.38 eV, but 19 missed by over 1 eV, and the worst by 3.9 eV. Sorted afterwards, those with a face that is said to be made neutral by a partly filled plane, or with a warning of a field, did no better than predicting no change, and those with a gap of over 6 eV were about 1.2 eV off. The work and the dipole are unchecked. About a fifth of the library was added after this comparison: most of its magnets, ordered alloys and semimetals, every crystal of over 24 atoms, and those with Pr, Nd or a noble gas.", "properties": {"valence offset": {"bar": "missed, with a mean error in a change of 0.92 eV, against a bar of 0.35 and 1.76 for predicting no change", "least_change_taken_as_resolved": "0.95 eV"}, "conduction offset": {"bar": "missed, with a mean error in a change of 0.70 eV, against a bar of 0.35 and 1.42 for predicting no change", "least_change_taken_as_resolved": "0.95 eV"}}}, "known_limit": "Our DFT code often warns that a k-mesh, which is shifted off Γ, lacks the crystal's symmetry. For 107 bulk crystals with that warning, the HSE06 gaps were within 0.1 eV of VASP's. Its effect on the slabs is untested.", "warnings": ["Zn₂SnO₄ is a small ordered cell, which stands for a crystal whose mixed atoms are usually disordered. Its gap and band edges may differ from a random one's by a few tenths of an eV.", "Nothing tests how far the two crystals would react in time, or whether this interface could be grown. Other faces, endings or oxygen contents can give very different values."], "caution": "Some of these results are doubtful; see the notes after them.", "substrate": {"formula": "Hf2N2S", "space_group": "P-3m1", "lattice_lengths_A": [3.571, 3.571, 6.394], "face": "(0001)", "cells_in_the_ending": 1, "outer_planes_before_relaxing": "N, Hf at 0.4 Å, S at 2.3 Å", "on_the_relaxed_bare_face": "each element's outermost atom lies at a depth of 0.0 Å for N, 0.5 Å for Hf and 2.4 Å for S", "hse06_gap_eV": 1.75, "r2scan_rvv10_gap_without_spin_orbit_coupling_eV": 1.18, "spin_orbit_coupling_included": true, "bare_ionisation_energy_eV": 6.06, "bare_electron_affinity_eV": 4.31}, "film": {"formula": "Zn2SnO4", "space_group": "Imma", "lattice_lengths_A": [5.984, 6.236, 8.66], "face": "(101)", "cells_in_the_ending": 2, "outer_planes_before_relaxing": "Zn, Zn₂ at 0.7 Å, O₈ at 1.3 Å, Zn₂Sn₄ at 2.5 Å", "on_the_relaxed_bare_face": "each element's outermost atom lies at a depth of 0.0 Å for Zn, 0.3 Å for O and 1.5 Å for Sn", "note": "The lattice lengths are the unstrained crystal's, and the bare levels the strained film's.", "hse06_gap_eV": 2.82, "r2scan_rvv10_gap_without_spin_orbit_coupling_eV": 1.53, "spin_orbit_coupling_included": true, "bare_ionisation_energy_eV": 7.4, "bare_electron_affinity_eV": 4.58}, "fit": "2 cells of Zn₂SnO₄(101) on 6 of Hf₂N₂S(0001), with [1-1-1] along [1-100], in 66.3 Å² and 260 atoms; the film is strained by +1.8% and −0.8% in the plane and −0.3% along its normal", "values": {"valence_offset_eV": -1.92, "conduction_offset_eV": -0.86, "work_of_separation_J_per_m2": 1.45, "shortest_distance_across_A": 1.87, "interface_dipole_eV": -0.58, "alignment": "staggered (type II), with the lower conduction edge in Zn₂SnO₄ and the higher valence edge in Hf₂N₂S"}, "standard_errors": {}, "definitions": {"valence_offset_eV": "The film's valence edge less the substrate's.", "conduction_offset_eV": "The film's conduction edge less the substrate's.", "work_of_separation_J_per_m2": "The energy to part the interface into two relaxed slabs, with the film still strained.", "shortest_distance_across_A": "The shortest distance between an atom of the substrate and one of the film.", "interface_dipole_eV": "How far joining raises the film's levels against the substrate's, from where a common vacuum level puts them."}, "search": ["the learned potential PET-MAD, with D3's dispersion, relaxed 32 placings, and has a work of separation of 1.63 J/m² for this one, against its own bare slabs", "Hf₂N₂S ends, before relaxing and in one cell of its face, in N, Hf at 0.4 Å, S at 2.3 Å", "Zn₂SnO₄(101) is made neutral by a partly filled outer plane, and ends, before relaxing and in 2 cells of its face, in Zn, Zn₂ at 0.7 Å, O₈ at 1.3 Å, Zn₂Sn₄ at 2.5 Å", "Zn₂SnO₄'s indices are on its ordered cell's axes, and its (101) is the (111) face of its parent spinel"], "other_endings": [], "bonding": "shortest distance across 1.87 Å (Zn–N, the film's atom first); contacts within 1.17 times their covalent radii and 0.7 Å of both atoms' shortest: Zn–N 4.5 per nm² at 1.87–2.02 Å, O–Hf 4.5 per nm² at 2.04–2.67 Å", "structure": {"cell_A": [[0.0, 6.185, 0.0], [-10.712, 0.0, 0.0], [0.0, 0.0, 64.0]], "symbols": "N Hf S Hf N N Hf S Hf N N Hf S Hf N N Hf S Hf N N Hf S Hf N N Hf S Hf N N Hf S Hf N N Hf S Hf N N Hf S Hf N N Hf S Hf N N Hf S Hf N N Hf S Hf N N Hf S Hf N N Hf S Hf N N Hf S Hf N N Hf S Hf N N Hf S Hf N N Hf S Hf N N Hf S Hf N N Hf S Hf N N Hf S Hf N N Hf S Hf N N Hf S Hf N N Hf S Hf N Zn Zn Zn O O O O O O O O Zn Sn Sn Zn Sn Sn O O O O O O O O Zn Zn Zn Zn Zn Zn O O O O O O O O Zn Sn Sn Zn Sn Sn O O O O O O O O Zn Zn Zn Zn Zn Zn O O O O O O O O Zn Sn Sn Zn Sn Sn O O O O O O O O Zn Zn Zn Zn Zn Zn O O O O O O O O Zn Sn Sn Zn Sn Sn O O O O O O O O Zn Zn Zn Zn Zn Zn O O O O O O O O Zn Sn Sn Zn Sn Sn O O O O O O O O Zn Zn Zn", "substrate_atoms": 120, "positions_from_the_learned_potential_A": [[-7.14, 2.06, 7.08], [-5.36, 1.03, 7.61], [-7.14, 0.0, 9.51], [-7.14, 2.06, 11.39], [-5.36, 1.03, 11.84], [-7.14, 2.06, 13.56], [-5.36, 1.03, 14.01], [-7.14, -0.0, 15.9], [-7.14, 2.06, 17.79], [-5.36, 1.03, 18.24], [-7.14, 2.06, 19.96], [-5.36, 1.03, 20.4], [-7.14, -0.0, 22.29], [-7.14, 2.06, 24.19], [-5.36, 1.03, 24.63], [-7.15, 2.05, 26.33], [-5.34, 1.04, 26.81], [-7.16, 6.18, 28.65], [-7.09, 2.02, 30.46], [-5.76, 0.77, 31.33], [-8.93, 5.16, 7.08], [-7.14, 4.12, 7.61], [-8.93, 3.1, 9.51], [-8.93, 5.15, 11.39], [-7.14, 4.12, 11.84], [-8.93, 5.15, 13.56], [-7.14, 4.12, 14.01], [-8.93, 3.09, 15.9], [-8.93, 5.15, 17.79], [-7.14, 4.12, 18.24], [-8.93, 5.15, 19.96], [-7.14, 4.12, 20.4], [-8.93, 3.09, 22.29], [-8.93, 5.15, 24.19], [-7.14, 4.12, 24.63], [-8.93, 5.15, 26.34], [-7.12, 4.12, 26.79], [-8.95, 3.13, 28.64], [-8.87, 5.08, 30.44], [-7.17, 4.07, 31.04], [-3.57, 2.06, 7.08], [-1.79, 1.03, 7.61], [-3.57, 0.0, 9.51], [-3.57, 2.06, 11.39], [-1.79, 1.03, 11.84], [-3.57, 2.06, 13.56], [-1.79, 1.03, 14.01], [-3.57, -0.0, 15.9], [-3.57, 2.06, 17.79], [-1.79, 1.03, 18.24], [-3.57, 2.06, 19.96], [-1.79, 1.03, 20.4], [-3.57, -0.0, 22.29], [-3.57, 2.06, 24.19], [-1.79, 1.03, 24.63], [-3.57, 2.06, 26.35], [-1.79, 1.05, 26.81], [-3.58, 6.07, 28.7], [-2.88, 2.71, 32.44], [-1.69, 1.22, 31.29], [-5.36, 5.16, 7.08], [-3.57, 4.12, 7.61], [-5.35, 3.1, 9.51], [-5.36, 5.15, 11.39], [-3.57, 4.12, 11.84], [-5.36, 5.15, 13.56], [-3.57, 4.12, 14.01], [-5.36, 3.09, 15.9], [-5.36, 5.15, 17.79], [-3.57, 4.12, 18.24], [-5.36, 5.15, 19.96], [-3.57, 4.12, 20.4], [-5.36, 3.09, 22.29], [-5.36, 5.15, 24.19], [-3.57, 4.12, 24.63], [-5.35, 5.16, 26.34], [-3.56, 4.13, 26.84], [-5.44, 3.08, 28.64], [-5.35, 5.1, 30.59], [-3.45, 4.34, 31.32], [-0.0, 2.06, 7.08], [-8.93, 1.03, 7.61], [-10.71, 0.0, 9.51], [-0.0, 2.06, 11.39], [-8.93, 1.03, 11.84], [-10.71, 2.06, 13.56], [-8.93, 1.03, 14.01], [0.0, 0.0, 15.9], [-10.71, 2.06, 17.79], [-8.93, 1.03, 18.24], [-10.71, 2.06, 19.96], [-8.93, 1.03, 20.4], [0.0, 0.0, 22.29], [-10.71, 2.06, 24.19], [-8.93, 1.03, 24.63], [-10.71, 2.04, 26.32], [-8.93, 1.02, 26.76], [-0.03, 0.02, 28.69], [-0.09, 2.13, 30.43], [-8.97, 1.01, 30.99], [-1.79, 5.16, 7.08], [-0.0, 4.12, 7.61], [-1.78, 3.1, 9.51], [-1.79, 5.15, 11.39], [-0.0, 4.12, 11.84], [-1.79, 5.15, 13.56], [-0.0, 4.12, 14.01], [-1.79, 3.09, 15.9], [-1.79, 5.15, 17.79], [-0.0, 4.12, 18.24], [-1.79, 5.15, 19.96], [-0.0, 4.12, 20.4], [-1.79, 3.09, 22.29], [-1.79, 5.15, 24.19], [-0.0, 4.12, 24.63], [-1.79, 5.17, 26.33], [-0.03, 4.11, 26.79], [-1.68, 3.14, 28.61], [-1.85, 5.42, 30.59], [-0.02, 4.15, 31.2], [-5.72, 1.31, 56.92], [-3.81, 4.28, 56.05], [-9.26, 1.12, 56.07], [-2.0, 4.26, 55.84], [-4.77, 2.62, 55.98], [-7.33, 1.08, 56.0], [-10.1, 5.68, 55.89], [-4.84, 5.95, 56.02], [-10.13, 2.76, 55.9], [-2.13, 1.23, 55.82], [-7.4, 4.24, 55.77], [-6.58, 2.74, 54.62], [-6.56, 5.75, 54.73], [-3.8, 1.17, 54.71], [-1.15, 5.83, 54.95], [-1.17, 2.73, 54.82], [-9.23, 4.24, 54.82], [-5.63, 1.12, 53.68], [-0.23, 4.16, 53.61], [-2.93, 2.64, 53.56], [-8.27, 5.73, 53.57], [-5.71, 4.29, 53.58], [-2.97, 5.91, 53.58], [-0.43, 1.19, 53.62], [-8.3, 2.81, 53.57], [-3.83, 4.3, 52.96], [-9.3, 1.21, 52.99], [-7.44, 4.21, 52.3], [-2.0, 1.08, 52.33], [-5.54, 0.97, 51.6], [-0.18, 4.07, 51.6], [-3.66, 1.01, 50.99], [-6.52, 5.55, 50.99], [-9.02, 4.1, 50.99], [-1.17, 2.45, 50.99], [-6.52, 2.66, 51.0], [-1.17, 5.75, 51.0], [-3.83, 4.2, 51.0], [-9.19, 1.1, 51.0], [-8.26, 5.67, 49.85], [-8.26, 2.58, 49.85], [-5.58, 4.13, 49.85], [-2.9, 2.58, 49.85], [-2.9, 5.67, 49.85], [-0.23, 1.04, 49.85], [-7.33, 4.06, 48.7], [-1.97, 0.97, 48.7], [-4.64, 5.6, 48.69], [-10.0, 2.5, 48.69], [-7.51, 1.06, 48.7], [-4.65, 2.71, 48.7], [-2.15, 4.15, 48.7], [-10.0, 5.8, 48.7], [-5.62, 1.1, 48.1], [-0.27, 4.19, 48.1], [-9.13, 0.99, 47.39], [-3.77, 4.08, 47.39], [-7.27, 3.97, 46.69], [-1.92, 0.88, 46.69], [-5.39, 4.01, 46.08], [-8.25, 2.36, 46.08], [-0.04, 0.92, 46.08], [-2.9, 5.45, 46.08], [-8.25, 5.66, 46.1], [-2.9, 2.57, 46.1], [-5.57, 1.01, 46.09], [-0.21, 4.1, 46.09], [-9.99, 2.49, 44.94], [-9.99, 5.58, 44.94], [-7.31, 0.94, 44.94], [-4.64, 5.58, 44.94], [-4.64, 2.49, 44.94], [-1.96, 4.03, 44.94], [-9.06, 0.88, 43.79], [-3.71, 3.97, 43.79], [-6.38, 2.41, 43.78], [-1.02, 5.5, 43.78], [-9.24, 4.06, 43.79], [-6.38, 5.71, 43.79], [-3.88, 0.97, 43.79], [-1.02, 2.62, 43.79], [-7.36, 4.1, 43.19], [-2.0, 1.0, 43.19], [-0.15, 3.99, 42.48], [-5.5, 0.89, 42.48], [-9.0, 0.79, 41.78], [-3.65, 3.88, 41.78], [-7.12, 0.82, 41.18], [-9.99, 5.36, 41.18], [-1.77, 3.92, 41.18], [-4.63, 2.27, 41.18], [-9.98, 2.47, 41.19], [-4.63, 5.56, 41.19], [-7.3, 4.01, 41.18], [-1.94, 0.91, 41.18], [-1.01, 5.49, 40.03], [-1.01, 2.39, 40.03], [-9.04, 3.94, 40.03], [-6.37, 2.39, 40.03], [-6.37, 5.49, 40.03], [-3.69, 0.85, 40.03], [-0.08, 3.87, 38.88], [-5.44, 0.78, 38.88], [-8.11, 5.41, 38.87], [-2.75, 2.32, 38.87], [-0.26, 0.87, 38.88], [-8.11, 2.52, 38.88], [-5.61, 3.97, 38.88], [-2.75, 5.61, 38.88], [-9.08, 0.91, 38.31], [-3.73, 4.0, 38.3], [-1.86, 0.71, 37.6], [-7.19, 3.9, 37.59], [-0.04, 3.84, 36.9], [-5.41, 0.68, 36.89], [-8.88, 3.86, 36.33], [-0.99, 2.2, 36.35], [-3.52, 0.66, 36.33], [-6.33, 5.25, 36.3], [-1.04, 5.45, 36.18], [-6.28, 2.38, 36.25], [-9.07, 0.85, 36.27], [-3.66, 3.9, 36.16], [-2.78, 2.28, 35.46], [-2.78, 5.43, 34.99], [-0.11, 0.83, 35.12], [-8.08, 5.4, 35.21], [-8.09, 2.36, 35.2], [-5.44, 3.88, 35.01], [-1.92, 0.88, 34.09], [-7.22, 3.81, 34.08], [-9.84, 2.27, 33.95], [-4.54, 5.4, 33.98], [-1.9, 3.84, 33.79], [-9.85, 5.61, 33.95], [-7.36, 0.81, 34.05], [-4.41, 2.42, 33.75], [-10.64, 3.99, 33.22], [-5.55, 0.78, 33.26], [-8.89, 0.75, 32.84]], "relaxed_positions_A": [[-7.14, 2.06, 7.08], [-5.36, 1.03, 7.61], [-7.14, 0.0, 9.51], [-7.14, 2.06, 11.39], [-5.36, 1.03, 11.84], [-7.14, 2.06, 13.56], [-5.36, 1.03, 14.01], [-7.14, 0.0, 15.9], [-7.14, 2.06, 17.79], [-5.36, 1.03, 18.24], [-7.14, 2.06, 19.96], [-5.36, 1.03, 20.4], [-7.14, 0.0, 22.29], [-7.14, 2.06, 24.19], [-5.36, 1.03, 24.63], [-7.15, 2.05, 26.35], [-5.34, 1.04, 26.8], [-7.14, 6.17, 28.69], [-7.08, 2.03, 30.46], [-5.73, 0.78, 31.35], [-8.93, 5.16, 7.08], [-7.14, 4.12, 7.61], [-8.93, 3.1, 9.51], [-8.93, 5.15, 11.39], [-7.14, 4.12, 11.84], [-8.93, 5.15, 13.56], [-7.14, 4.12, 14.01], [-8.93, 3.09, 15.9], [-8.93, 5.15, 17.79], [-7.14, 4.12, 18.24], [-8.93, 5.15, 19.96], [-7.14, 4.12, 20.4], [-8.93, 3.09, 22.29], [-8.93, 5.15, 24.19], [-7.14, 4.12, 24.63], [-8.93, 5.16, 26.36], [-7.12, 4.12, 26.79], [-8.94, 3.13, 28.67], [-8.86, 5.08, 30.44], [-7.17, 4.07, 31.06], [-3.57, 2.06, 7.08], [-1.79, 1.03, 7.61], [-3.57, 0.0, 9.51], [-3.57, 2.06, 11.39], [-1.79, 1.03, 11.84], [-3.57, 2.06, 13.56], [-1.79, 1.03, 14.01], [-3.57, 0.0, 15.9], [-3.57, 2.06, 17.79], [-1.79, 1.03, 18.24], [-3.57, 2.06, 19.96], [-1.79, 1.03, 20.4], [-3.57, 0.0, 22.29], [-3.57, 2.06, 24.19], [-1.79, 1.03, 24.63], [-3.57, 2.06, 26.36], [-1.79, 1.04, 26.8], [-3.59, 6.1, 28.74], [-2.9, 2.69, 32.43], [-1.67, 1.21, 31.31], [-5.36, 5.16, 7.08], [-3.57, 4.12, 7.61], [-5.35, 3.1, 9.51], [-5.36, 5.15, 11.39], [-3.57, 4.12, 11.84], [-5.36, 5.15, 13.56], [-3.57, 4.12, 14.01], [-5.36, 3.09, 15.9], [-5.36, 5.15, 17.79], [-3.57, 4.12, 18.24], [-5.36, 5.15, 19.96], [-3.57, 4.12, 20.4], [-5.36, 3.09, 22.29], [-5.36, 5.15, 24.19], [-3.57, 4.12, 24.63], [-5.35, 5.16, 26.36], [-3.56, 4.13, 26.83], [-5.42, 3.08, 28.68], [-5.34, 5.11, 30.59], [-3.45, 4.33, 31.33], [-0.0, 2.06, 7.08], [-8.93, 1.03, 7.61], [-10.71, 0.0, 9.51], [-0.0, 2.06, 11.39], [-8.93, 1.03, 11.84], [-10.71, 2.06, 13.56], [-8.93, 1.03, 14.01], [0.0, 0.0, 15.9], [-10.71, 2.06, 17.79], [-8.93, 1.03, 18.24], [-10.71, 2.06, 19.96], [-8.93, 1.03, 20.4], [0.0, 0.0, 22.29], [-10.71, 2.06, 24.19], [-8.93, 1.03, 24.63], [-10.71, 2.05, 26.34], [-8.93, 1.02, 26.76], [-0.03, 0.02, 28.72], [-0.08, 2.13, 30.43], [-8.96, 1.0, 30.99], [-1.79, 5.16, 7.08], [-0.0, 4.12, 7.61], [-1.78, 3.1, 9.51], [-1.79, 5.15, 11.39], [0.0, 4.12, 11.84], [-1.79, 5.15, 13.56], [0.0, 4.12, 14.01], [-1.79, 3.09, 15.9], [-1.79, 5.15, 17.79], [0.0, 4.12, 18.24], [-1.79, 5.15, 19.96], [0.0, 4.12, 20.4], [-1.79, 3.09, 22.29], [-1.79, 5.15, 24.19], [0.0, 4.12, 24.63], [-1.79, 5.17, 26.35], [-0.02, 4.12, 26.79], [-1.69, 3.16, 28.66], [-1.84, 5.4, 30.58], [-0.02, 4.14, 31.22], [-5.73, 1.3, 56.93], [-3.82, 4.27, 56.06], [-9.27, 1.11, 56.08], [-2.01, 4.25, 55.85], [-4.78, 2.61, 55.99], [-7.34, 1.06, 56.01], [-10.11, 5.67, 55.9], [-4.85, 5.93, 56.03], [-10.14, 2.75, 55.92], [-2.14, 1.22, 55.83], [-7.41, 4.23, 55.78], [-6.58, 2.73, 54.63], [-6.57, 5.74, 54.74], [-3.81, 1.16, 54.72], [-1.15, 5.82, 54.96], [-1.17, 2.72, 54.83], [-9.24, 4.23, 54.83], [-5.63, 1.11, 53.69], [-0.23, 4.15, 53.62], [-2.94, 2.63, 53.57], [-8.28, 5.72, 53.58], [-5.71, 4.28, 53.59], [-2.97, 5.9, 53.59], [-0.44, 1.17, 53.63], [-8.3, 2.8, 53.58], [-3.84, 4.28, 52.97], [-9.31, 1.2, 53.0], [-7.45, 4.2, 52.31], [-2.0, 1.06, 52.34], [-5.55, 0.96, 51.61], [-0.19, 4.05, 51.61], [-3.67, 1.0, 51.0], [-6.53, 5.53, 51.0], [-9.02, 4.09, 51.0], [-1.17, 2.44, 51.0], [-6.53, 2.65, 51.02], [-1.17, 5.74, 51.02], [-3.84, 4.18, 51.01], [-9.2, 1.09, 51.01], [-8.27, 5.66, 49.86], [-8.27, 2.57, 49.86], [-5.59, 4.12, 49.86], [-2.91, 2.57, 49.86], [-2.91, 5.66, 49.86], [-0.23, 1.02, 49.86], [-7.34, 4.05, 48.71], [-1.98, 0.96, 48.71], [-4.65, 5.59, 48.7], [-10.01, 2.49, 48.7], [-7.51, 1.05, 48.71], [-4.65, 2.7, 48.71], [-2.16, 4.14, 48.71], [-10.01, 5.79, 48.71], [-5.63, 1.09, 48.11], [-0.28, 4.18, 48.11], [-9.14, 0.98, 47.4], [-3.78, 4.07, 47.4], [-7.28, 3.96, 46.7], [-1.92, 0.87, 46.7], [-5.4, 4.0, 46.09], [-8.26, 2.35, 46.09], [-0.04, 0.91, 46.09], [-2.9, 5.44, 46.09], [-8.26, 5.65, 46.11], [-2.9, 2.55, 46.11], [-5.57, 1.0, 46.1], [-0.22, 4.09, 46.1], [-10.0, 2.48, 44.95], [-10.0, 5.57, 44.95], [-7.32, 0.93, 44.95], [-4.64, 5.57, 44.95], [-4.64, 2.48, 44.95], [-1.96, 4.02, 44.95], [-9.07, 0.86, 43.8], [-3.71, 3.96, 43.8], [-6.38, 2.4, 43.79], [-1.03, 5.49, 43.79], [-9.24, 4.05, 43.8], [-6.38, 5.7, 43.8], [-3.89, 0.96, 43.8], [-1.03, 2.6, 43.8], [-7.36, 4.08, 43.2], [-2.01, 0.99, 43.2], [-0.15, 3.98, 42.49], [-5.51, 0.88, 42.49], [-9.01, 0.77, 41.79], [-3.65, 3.87, 41.79], [-7.13, 0.81, 41.19], [-9.99, 5.35, 41.19], [-1.77, 3.9, 41.19], [-4.64, 2.25, 41.19], [-9.99, 2.46, 41.2], [-4.64, 5.55, 41.2], [-7.3, 4.0, 41.19], [-1.95, 0.9, 41.19], [-1.02, 5.47, 40.04], [-1.02, 2.38, 40.04], [-9.05, 3.93, 40.04], [-6.37, 2.38, 40.04], [-6.37, 5.47, 40.04], [-3.7, 0.84, 40.04], [-0.09, 3.86, 38.89], [-5.44, 0.77, 38.89], [-8.11, 5.4, 38.88], [-2.76, 2.31, 38.88], [-0.26, 0.86, 38.89], [-8.11, 2.51, 38.89], [-5.62, 3.95, 38.89], [-2.76, 5.6, 38.89], [-9.09, 0.89, 38.3], [-3.74, 3.99, 38.27], [-1.87, 0.7, 37.6], [-7.2, 3.89, 37.59], [-0.05, 3.82, 36.9], [-5.41, 0.67, 36.89], [-8.89, 3.84, 36.35], [-1.0, 2.18, 36.36], [-3.52, 0.64, 36.34], [-6.34, 5.23, 36.31], [-1.05, 5.44, 36.2], [-6.29, 2.37, 36.27], [-9.08, 0.84, 36.29], [-3.67, 3.88, 36.18], [-2.79, 2.26, 35.44], [-2.78, 5.41, 35.0], [-0.12, 0.81, 35.13], [-8.09, 5.39, 35.21], [-8.1, 2.34, 35.2], [-5.44, 3.86, 35.02], [-1.92, 0.84, 34.1], [-7.23, 3.8, 34.1], [-9.84, 2.25, 33.98], [-4.55, 5.38, 34.01], [-1.92, 3.8, 33.83], [-9.86, 5.6, 33.98], [-7.37, 0.8, 34.07], [-4.41, 2.41, 33.79], [-10.65, 3.97, 33.23], [-5.55, 0.76, 33.29], [-8.9, 0.73, 32.84]], "largest_force_eV_per_A": 0.017}, "notes_on_the_results": {"warnings": ["Zn₂SnO₄'s bare levels, and so the dipole, are those of its partly filled plane, and may be far from a real surface's. So may the line-up, where the crystals hardly bond.", "The joined cell has rearranged, moving an atom of Hf in Hf₂N₂S by 2.1 Å, and another search could end elsewhere.", "Alone, the slab of Zn₂SnO₄ has rearranged, moving an atom of Zn by 1.9 Å. Its bare levels are that slab's, and the work is measured against it.", "The joined cell is the search's own, and wasn't started again from the lower bare film, so it may not be the lowest. A lower one would have a higher work, and could have another line-up and dipole.", "The comparison with measurements had each search's own bare slabs and joined cell, so it doesn't test a work that is found this way."]}, "run_times": ["structure search with the learned potential PET-MAD and D3 (260 atoms): 569 s on 16 vCPUs (AMD EPYC).", "r²SCAN+rVV10 potentials and edges of a bulk crystal in our DFT code, 2 runs (5 to 14 atoms): 5 to 10 s each on 16 vCPUs (AMD EPYC).", "HSE06 band edges of a bulk crystal in our DFT code, 2 runs (5 to 14 atoms): 7 to 15 s each on 16 vCPUs (AMD EPYC).", "r²SCAN+rVV10 relaxation of a slab in our DFT code, 3 runs (120 to 260 atoms): 76 to 2,765 s each on 16 vCPUs (AMD EPYC, Intel Xeon).", "r²SCAN+rVV10 single point of a slab in our DFT code, 3 runs (120 to 260 atoms): 48 to 485 s each on 16 vCPUs (AMD EPYC, Intel Xeon).", "r²SCAN+rVV10 relaxation of the film that starts from the table's slab in our DFT code (140 atoms): 221 s on 16 vCPUs (Intel Xeon).", "r²SCAN+rVV10 single point of the film that starts from the table's slab in our DFT code (140 atoms): 161 s on 16 vCPUs (Intel Xeon).", "HSE06 band edges of Hf₂N₂S, at listed points and over the zone, in our DFT code (5 atoms): 13 s on 16 vCPUs (AMD EPYC).", "HSE06 band edges of Zn₂SnO₄, at listed points and over the zone, in our DFT code (14 atoms): 13 s on 16 vCPUs (Intel Xeon)."]}